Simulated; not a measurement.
{"material": "Fm-3m Rh(111) on F-43m AlAs(111)A", "family": "metals on semiconductors and insulators", "design": {"substrate": "AlAs", "film": "Rh", "fit": 1}, "method": "One abrupt interface between two stoichiometric slabs in vacuum, at 0 K, with the film strained to the substrate. Indices are on the axes of each space group's standard setting. Each crystal was relaxed beforehand in r²SCAN+rVV10 in VASP. The learned potential PET-MAD ranked its faces and endings, and with D3 chose the arrangement, and but for magnetic metals and some other magnets set the film's thinning and inner displacements and each slab's far face, which DFT holds as they are. r²SCAN+rVV10 in our DFT code (PAW, 480 eV, dipole correction) relaxed up to 6 Å on each side of the interface, and the same atoms of each slab alone, for up to three pairs of endings. The values are those of the pair with the highest work of separation less the cost of its two cuts, which is the potential's less what the bare slabs gain in DFT. Band edges are those of the unstrained bulk crystals in HSE06, plus any spin–orbit shift from r²SCAN in VASP, lined up by the atoms' potentials in each slab's middle, and followed to the interface along any field there.", "check_against_measurements": {"summary": "The barriers were compared with published measurements on 249 pairs, whatever face was measured and with a pair's two barriers related by its measured gap, and were 0.45 eV off for electrons and 0.53 for holes (root mean square), with the largest misses on wide gaps. Their differences between two substrates under one metal beat predicting none, though for electrons only narrowly without the gaps of over 5 eV, but those between two metals on one substrate didn't: they were 0.44 eV off against 0.38, though 70% of those measured at 0.2 eV or more had the right sign. The works were compared with those of 62 pairs, mostly from liquid drops on ceramics or glass and then raised by 28% (the median by which the solid metals' calculated surface energies exceed their liquids' measured surface tensions), and were 0.76 J/m² too high on average, most of all on nitrides, SiC and diamond, and their differences were worse than predicting none (1.04 against 0.54 J/m²). The dipole is unchecked. Where two metals' barriers were calculated to differ by 0.65 eV or more, the measured difference was typically a third of that, so a ranking of metals is the calculation's, and may not hold in real contacts. The 25 electron barriers that were calculated at 0.6 eV or less, with 1.5 eV or more for holes, were 0.5 eV too low on average. About a fifth of the library was added after this comparison: most of its magnets, ordered alloys and semimetals, every crystal of over 24 atoms, and those with Pr, Nd or a noble gas. Eleven electron barriers with those metals, seven of them Cr's, were then 0.77 eV off, or 0.43 without Cr on BN, which was 2.2 eV too low. Three more were stopped unfinished.", "properties": {"electron barrier": {"bar": "missed, with an error in a change of substrate of 0.63 eV, against a bar of 0.40 and 1.31 for predicting no change", "least_change_taken_as_resolved": "0.65 eV"}, "hole barrier": {"bar": "missed, with an error in a change of substrate of 0.80 eV, against a bar of 0.40 and 1.71 for predicting no change", "least_change_taken_as_resolved": "0.8 eV"}}, "failed": {"a barrier's change between two metals on one substrate": "an error of 0.44 eV, against a bar of 0.40 and 0.38 for predicting no change", "work of separation": "an error in a change of 1.04 J/m², against a bar of 0.45 and 0.54 for predicting no change"}}, "known_limit": "Against measurements of liquid metals on crystals with a gap, this method's works of separation did worse than predicting no change. They are those of ideal, clean faces, and can be many times the measured ones, above all on diamond, SiC and nitrides. Our DFT code often warns that a k-mesh, which is shifted off Γ, lacks the crystal's symmetry. For 107 bulk crystals with that warning, the HSE06 gaps were within 0.1 eV of VASP's. Its effect on the slabs is untested.", "warnings": ["Nothing tests how far the two crystals would react in time, or whether this interface could be grown. Other faces, endings or oxygen contents can give very different values."], "caution": "Some of these results are doubtful; see the notes after them.", "substrate": {"formula": "AlAs", "space_group": "F-43m", "lattice_lengths_A": [5.667, 5.667, 5.667], "face": "(111)A", "cells_in_the_ending": 4, "outer_planes_before_relaxing": "As, Al₄ at 2.5 Å", "on_the_relaxed_bare_face": "each element's outermost atom lies at a depth of 0.0 Å for As and 1.6 Å for Al", "hse06_gap_eV": 1.98, "r2scan_rvv10_gap_without_spin_orbit_coupling_eV": 1.76, "spin_orbit_coupling_included": true, "bare_ionisation_energy_eV": 6.04, "bare_electron_affinity_eV": 4.06}, "film": {"formula": "Rh", "space_group": "Fm-3m", "lattice_lengths_A": [3.795, 3.795, 3.795], "face": "(111)", "cells_in_the_ending": 1, "outer_planes_before_relaxing": "Rh, Rh at 2.2 Å", "note": "The lattice lengths are the unstrained crystal's, and the bare levels the strained film's.", "bare_work_function_eV": 5.23}, "fit": "9 cells of Rh(111) on 4 of AlAs(111)A, with [1-10] along [10-1], in 55.6 Å² and 110 atoms; the film is strained by −0.4% and −0.4% in the plane and +0.4% along its normal", "values": {"electron_barrier_eV": 1.12, "hole_barrier_eV": 0.86, "work_of_separation_J_per_m2": 2.87, "shortest_distance_across_A": 2.37, "interface_dipole_eV": 0.05}, "standard_errors": {}, "definitions": {"electron_barrier_eV": "The substrate's conduction edge less the Fermi level.", "hole_barrier_eV": "The Fermi level less the substrate's valence edge.", "work_of_separation_J_per_m2": "The energy to part the interface into two relaxed slabs, with the film still strained.", "shortest_distance_across_A": "The shortest distance between an atom of the substrate and one of the film.", "interface_dipole_eV": "How far joining raises the film's levels against the substrate's, from where a common vacuum level puts them."}, "search": ["the learned potential PET-MAD, with D3's dispersion, relaxed 32 placings of 2 pairs of endings, and has a work of separation of 2.94 J/m² for this one", "AlAs(111)A is made neutral by a partly filled outer plane, and ends, before relaxing and in 4 cells of its face, in As, Al₄ at 2.5 Å"], "other_endings": ["in the same DFT with AlAs ending in Al₃, As₄ at 0.8 Å, which ranks 0.19 J/m² behind: electron barrier 0.60 eV, hole barrier 1.38 eV, dipole +1.60 eV and work of separation 2.51 J/m², with a bare ionisation energy of 5.02 eV for AlAs and Rh–Al nearest across (its joined cell's furthest atom, of Rh, moved 0.90 Å; less sure, for a field in a slab)"], "bonding": "shortest distance across 2.37 Å (Rh–As, the film's atom first); contacts within 1.17 times their covalent radii and 0.7 Å of both atoms' shortest: Rh–As 5.4 per nm² at 2.37–2.38 Å, Rh–Al 19.8 per nm² at 2.46–3.07 Å", "structure": {"cell_A": [[8.015, 0.0, 0.0], [4.007, 6.941, 0.0], [0.0, 0.0, 48.0]], "symbols": "As As As Al Al Al Al As As As As Al Al Al Al As As As As Al Al Al Al As As As As Al Al Al Al As As As As Al Al Al Al As As As As Al Al Al Al As As As As Al Al Al Al As Rh Rh Rh Rh Rh Rh Rh Rh Rh Rh Rh Rh Rh Rh Rh Rh Rh Rh Rh Rh Rh Rh Rh Rh Rh Rh Rh Rh Rh Rh Rh Rh Rh Rh Rh Rh Rh Rh Rh Rh Rh Rh Rh Rh Rh Rh Rh Rh Rh Rh Rh Rh Rh Rh", "substrate_atoms": 56, "positions_from_the_learned_potential_A": [[4.05, 2.34, 7.01], [6.01, 5.73, 7.01], [7.97, 2.34, 7.01], [0.44, 0.26, 8.09], [2.0, 2.97, 8.08], [3.57, 0.25, 8.09], [6.01, 3.48, 8.06], [6.01, 3.47, 10.52], [8.03, 6.93, 10.49], [10.02, 3.5, 10.49], [12.0, 6.93, 10.49], [2.0, 1.16, 11.31], [4.02, 4.62, 11.31], [6.01, 1.18, 11.31], [8.0, 4.62, 11.31], [8.01, 4.63, 13.77], [6.01, 1.16, 13.77], [4.01, 4.63, 13.77], [2.0, 1.16, 13.77], [4.01, 2.31, 14.59], [6.01, 5.78, 14.59], [8.01, 2.31, 14.59], [10.02, 5.78, 14.59], [10.02, 5.78, 17.04], [8.01, 2.31, 17.04], [6.01, 5.78, 17.04], [4.01, 2.31, 17.04], [6.01, 3.47, 17.86], [4.01, 0.0, 17.86], [2.0, 3.47, 17.86], [8.01, 0.0, 17.86], [0.0, 0.0, 20.32], [2.0, 3.47, 20.32], [4.01, 0.0, 20.32], [6.01, 3.47, 20.32], [8.01, 4.63, 21.13], [6.01, 1.16, 21.13], [4.01, 4.63, 21.13], [2.0, 1.16, 21.13], [2.0, 1.16, 23.59], [4.01, 4.63, 23.59], [6.01, 1.16, 23.59], [8.01, 4.63, 23.59], [10.03, 5.79, 24.24], [8.02, 2.31, 24.43], [6.01, 5.79, 24.43], [4.0, 2.31, 24.44], [3.93, 2.23, 26.92], [5.98, 5.69, 26.89], [7.94, 2.37, 26.89], [9.61, 5.52, 26.59], [1.31, 0.77, 28.17], [10.02, 3.51, 27.94], [8.02, 6.85, 27.94], [5.87, 3.39, 27.99], [11.01, 6.42, 28.32], [2.85, 1.69, 40.99], [4.18, 0.92, 38.84], [2.85, 0.14, 36.67], [2.85, 1.69, 34.51], [4.18, 0.93, 32.3], [2.85, 0.14, 30.11], [5.52, 1.69, 40.99], [6.85, 0.92, 38.84], [5.52, 0.14, 36.67], [5.51, 1.7, 34.47], [6.84, 0.92, 32.34], [5.49, 0.17, 30.02], [8.19, 1.69, 40.99], [1.51, 0.92, 38.84], [0.18, 0.14, 36.67], [8.19, 1.7, 34.49], [1.52, 0.92, 32.36], [0.19, 0.14, 30.26], [9.53, 4.0, 40.99], [2.85, 3.23, 38.84], [1.51, 2.46, 36.67], [9.53, 4.01, 34.46], [2.86, 3.22, 32.3], [1.51, 2.46, 30.11], [4.18, 4.0, 40.99], [5.52, 3.23, 38.84], [4.19, 2.46, 36.67], [4.19, 3.99, 34.47], [5.52, 3.23, 32.22], [4.19, 2.46, 30.05], [6.86, 4.0, 40.99], [8.19, 3.23, 38.84], [6.86, 2.46, 36.67], [6.85, 4.0, 34.47], [8.2, 3.23, 32.31], [6.88, 2.47, 30.11], [8.19, 6.32, 40.99], [9.53, 5.55, 38.84], [8.19, 4.77, 36.67], [8.2, 6.32, 34.46], [9.54, 5.55, 32.25], [8.19, 4.76, 30.12], [10.86, 6.32, 40.99], [4.18, 5.55, 38.84], [2.85, 4.77, 36.67], [10.86, 6.31, 34.47], [4.18, 5.52, 32.34], [2.86, 4.74, 30.01], [5.52, 6.32, 40.99], [6.85, 5.55, 38.84], [5.52, 4.77, 36.67], [5.53, 6.3, 34.48], [6.86, 5.55, 32.3], [5.54, 4.78, 30.1]], "relaxed_positions_A": [[4.05, 2.34, 7.01], [6.01, 5.73, 7.01], [7.97, 2.34, 7.01], [0.44, 0.26, 8.09], [2.0, 2.97, 8.08], [3.57, 0.25, 8.09], [6.01, 3.48, 8.06], [6.01, 3.47, 10.52], [8.03, 6.93, 10.49], [10.02, 3.5, 10.49], [12.0, 6.93, 10.49], [2.0, 1.16, 11.31], [4.02, 4.62, 11.31], [6.01, 1.18, 11.31], [8.0, 4.62, 11.31], [8.01, 4.63, 13.77], [6.01, 1.16, 13.77], [4.01, 4.63, 13.77], [2.0, 1.16, 13.77], [4.01, 2.31, 14.59], [6.01, 5.78, 14.59], [8.01, 2.31, 14.59], [10.02, 5.78, 14.59], [10.02, 5.78, 17.04], [8.01, 2.31, 17.04], [6.01, 5.78, 17.04], [4.01, 2.31, 17.04], [6.01, 3.47, 17.86], [4.01, 0.0, 17.86], [2.0, 3.47, 17.86], [8.01, 0.0, 17.86], [0.0, 0.0, 20.32], [2.0, 3.47, 20.32], [4.01, 0.0, 20.32], [6.01, 3.47, 20.32], [8.01, 4.63, 21.13], [6.01, 1.16, 21.13], [4.01, 4.63, 21.13], [2.0, 1.16, 21.13], [2.0, 1.16, 23.59], [4.01, 4.63, 23.59], [6.01, 1.16, 23.59], [8.01, 4.63, 23.59], [10.03, 5.79, 24.25], [8.02, 2.31, 24.43], [6.01, 5.79, 24.43], [4.0, 2.31, 24.46], [3.96, 2.27, 26.95], [6.0, 5.71, 26.88], [7.95, 2.38, 26.88], [9.6, 5.54, 26.6], [1.27, 0.75, 28.17], [10.02, 3.51, 27.97], [8.02, 6.89, 27.97], [5.93, 3.43, 28.0], [10.97, 6.38, 28.37], [2.86, 1.69, 41.06], [4.2, 0.92, 38.92], [2.86, 0.14, 36.75], [2.87, 1.69, 34.57], [4.18, 0.92, 32.35], [2.83, 0.13, 30.15], [5.53, 1.69, 41.06], [6.87, 0.92, 38.92], [5.53, 0.14, 36.75], [5.53, 1.7, 34.54], [6.84, 0.91, 32.39], [5.48, 0.15, 30.09], [8.2, 1.69, 41.06], [1.52, 0.92, 38.92], [0.19, 0.14, 36.75], [8.22, 1.7, 34.56], [1.51, 0.91, 32.39], [0.17, 0.13, 30.29], [9.54, 4.0, 41.06], [2.86, 3.23, 38.92], [1.53, 2.46, 36.75], [9.55, 4.01, 34.53], [2.86, 3.21, 32.35], [1.5, 2.44, 30.15], [4.2, 4.0, 41.06], [5.53, 3.23, 38.92], [4.2, 2.46, 36.75], [4.21, 3.99, 34.54], [5.52, 3.23, 32.32], [4.18, 2.45, 30.11], [6.87, 4.0, 41.06], [8.2, 3.23, 38.92], [6.87, 2.46, 36.75], [6.87, 4.0, 34.54], [8.2, 3.22, 32.36], [6.86, 2.45, 30.16], [8.2, 6.32, 41.06], [9.54, 5.55, 38.92], [8.2, 4.77, 36.75], [8.22, 6.32, 34.53], [9.53, 5.54, 32.34], [8.16, 4.75, 30.17], [10.88, 6.32, 41.06], [4.2, 5.55, 38.92], [2.86, 4.77, 36.75], [10.88, 6.32, 34.54], [4.18, 5.52, 32.39], [2.84, 4.73, 30.08], [5.53, 6.32, 41.06], [6.87, 5.55, 38.92], [5.53, 4.77, 36.75], [5.55, 6.32, 34.55], [6.86, 5.54, 32.36], [5.52, 4.76, 30.15]], "largest_force_eV_per_A": 0.038}, "notes_on_the_results": {"warnings": ["Alone, the slab of AlAs has states deep in its gap, as a face that isn't fully reconstructed does. Its bare levels, the dipole and the work may therefore be far from a real surface's, and so may the line-up where the crystals hardly bond.", "The joined cell has rearranged, moving an atom of As in AlAs by 2.1 Å, and another search could end elsewhere.", "Alone, the slab of AlAs has rearranged, moving an atom of As by 2.4 Å. Its bare levels are that slab's, and the work is measured against it."]}, "run_times": ["structure search with the learned potential PET-MAD and D3 (110 atoms): 261 s on 16 vCPUs (AMD EPYC).", "r²SCAN+rVV10 potentials and edges of a bulk crystal in our DFT code (2 atoms): 4 s on 16 vCPUs (AMD EPYC).", "HSE06 band edges of a bulk crystal in our DFT code (2 atoms): 6 s on 16 vCPUs (AMD EPYC).", "r²SCAN+rVV10 relaxation of a slab in our DFT code, 5 runs (54 to 110 atoms): 30 to 257 s each on 16 vCPUs (AMD EPYC, Intel Xeon).", "r²SCAN+rVV10 single point of a slab in our DFT code, 2 runs (110 atoms): 231 to 243 s each on 60 vCPUs (AMD EPYC).", "r²SCAN+rVV10 single point of a slab in our DFT code, 3 runs (54 to 56 atoms): 70 to 84 s each on 16 vCPUs (AMD EPYC)."]}